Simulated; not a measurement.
{"material": "amorphous Sr₄₅Si₃₉Al₁₆ oxide", "family": "silicate, aluminate and oxynitride glasses", "design": {"Al": 16, "Mg": 0, "Sr": 45, "La": 0, "Y": 0, "Sc": 0, "Ta": 0, "Ti": 0, "nitrogen": 0}, "nominal_atomic_percent": {"Sr": 18.22, "Si": 15.79, "Al": 6.48, "O": 59.51}, "method": "One small cell of this glass, which a learned potential quenched from the melt. r²SCAN in the DFT code relaxed the atoms without spin, in a cell whose volume the potential had set, and HSE06 was run on the result. A gap lies between a cell's highest filled and lowest empty levels at Γ, so tail and defect states count. The formation energy is from the elements' crystals and O₂ and N₂ molecules, with no correction. The quench is many orders of magnitude faster than any real melt's, and the glass has no hydrogen or pores, so a deposited film may be denser or lighter. This composition may crystallise or unmix when it is really melted.", "check_against_measurements": "None of these values has been checked against measurements.", "atoms_in_the_cell": {"Al": 4, "O": 47, "Si": 13, "Sr": 15}, "shows_crystalline_order": false, "formation_energy_ev_per_atom": -3.167, "r2scan_gap_ev": 4.367, "hse06_gap_ev": 5.415, "relaxation": {"converged": true, "steps": 7, "energy_change_ev": -0.084, "largest_force_left_ev_per_angstrom": 0.035}, "structure_from_the_learned_potential": {"cubic_cell_side_angstrom": 10.639, "positions_angstrom": {"Al": [[9.088, 1.335, 8.398], [5.87, 6.013, 4.944], [10.002, 9.514, 2.323], [4.318, 9.055, 1.744]], "O": [[1.118, 7.377, 10.229], [3.765, 9.19, 5.867], [2.525, 5.579, 2.452], [7.632, 6.288, 1.632], [3.089, 3.134, 6.357], [5.407, 1.487, 7.035], [1.125, 8.833, 7.246], [9.755, 1.898, 9.936], [8.96, 2.873, 7.484], [5.916, 7.709, 5.272], [9.01, 7.686, 6.045], [9.296, 0.698, 2.272], [5.036, 10.523, 9.125], [2.781, 8.997, 0.782], [2.432, 5.587, 6.089], [6.253, 9.688, 6.806], [7.576, 5.504, 5.114], [7.496, 0.65, 8.575], [10.128, 1.91, 4.505], [8.378, 8.781, 2.238], [5.069, 5.555, 3.43], [5.967, 1.954, 0.907], [0.542, 7.921, 2.274], [0.959, 3.595, 8.932], [3.876, 7.812, 2.885], [9.172, 4.474, 9.661], [4.554, 5.931, 0.855], [6.935, 4.442, 8.172], [1.918, 0.405, 8.502], [10.263, 5.62, 4.827], [4.707, 2.516, 3.162], [3.348, 2.2, 0.801], [7.927, 8.083, 10.278], [4.839, 7.654, 7.773], [1.288, 0.596, 5.947], [8.503, 3.273, 2.901], [0.211, 9.729, 0.712], [5.03, 4.899, 6.0], [7.616, 1.177, 4.367], [0.03, 9.933, 3.989], [9.99, 0.048, 7.681], [5.97, 8.578, 1.253], [0.351, 3.753, 0.838], [3.794, 4.754, 8.416], [4.47, 0.091, 2.234], [1.846, 1.34, 3.543], [9.268, 5.447, 7.25]], "Si": [[0.943, 10.439, 7.372], [1.223, 8.4, 0.847], [7.467, 7.825, 1.188], [5.099, 8.505, 6.446], [4.593, 1.678, 1.739], [4.005, 6.268, 2.362], [8.802, 1.787, 3.437], [6.029, 0.275, 7.922], [8.998, 6.123, 5.709], [3.594, 4.671, 6.796], [10.405, 3.418, 10.009], [8.498, 4.315, 8.18], [0.649, 0.751, 4.438]], "Sr": [[6.809, 3.043, 5.865], [7.282, 0.088, 0.4], [9.91, 5.415, 2.396], [2.349, 5.107, 10.518], [5.798, 6.199, 9.326], [1.702, 7.704, 4.989], [2.881, 3.783, 3.902], [1.122, 1.324, 1.08], [6.469, 4.129, 1.918], [3.604, 2.135, 8.777], [9.768, 7.963, 8.533], [3.096, 8.926, 8.888], [0.599, 3.798, 6.484], [3.928, 0.788, 4.989], [7.869, 9.407, 4.85]]}}, "structure_relaxed_by_dft": {"cubic_cell_side_angstrom": 10.639, "positions_angstrom": {"Al": [[9.081, 1.361, 8.396], [5.855, 6.001, 4.955], [10.017, 9.507, 2.322], [4.343, 9.042, 1.724]], "O": [[1.102, 7.359, 10.244], [3.773, 9.209, 5.965], [2.527, 5.596, 2.479], [7.638, 6.29, 1.519], [3.069, 3.125, 6.37], [5.424, 1.473, 7.026], [1.108, 8.851, 7.261], [9.754, 1.922, 9.933], [8.939, 2.887, 7.471], [5.877, 7.703, 5.271], [9.007, 7.686, 6.038], [9.304, 0.69, 2.271], [5.048, 10.534, 9.119], [2.808, 8.936, 0.767], [2.441, 5.595, 6.11], [6.288, 9.667, 6.829], [7.57, 5.511, 5.11], [7.497, 0.665, 8.577], [10.146, 1.895, 4.5], [8.4, 8.741, 2.292], [5.063, 5.545, 3.429], [5.915, 2.02, 0.868], [0.551, 7.885, 2.282], [0.928, 3.646, 8.942], [3.907, 7.821, 2.899], [9.116, 4.471, 9.663], [4.528, 5.95, 0.862], [6.916, 4.459, 8.134], [1.952, 0.423, 8.471], [10.247, 5.611, 4.827], [4.715, 2.485, 3.173], [3.299, 2.23, 0.841], [8.035, 8.201, 10.298], [4.873, 7.63, 7.799], [1.315, 0.57, 5.922], [8.496, 3.256, 2.92], [0.256, 9.72, 0.739], [5.015, 4.869, 5.997], [7.637, 1.146, 4.377], [0.041, 9.909, 3.986], [10.014, 0.106, 7.666], [5.997, 8.571, 1.205], [0.314, 3.785, 0.843], [3.778, 4.731, 8.423], [4.503, 0.09, 2.146], [1.851, 1.301, 3.516], [9.266, 5.444, 7.249]], "Si": [[0.955, 10.457, 7.365], [1.239, 8.377, 0.861], [7.514, 7.855, 1.159], [5.121, 8.497, 6.479], [4.574, 1.694, 1.729], [4.001, 6.281, 2.374], [8.808, 1.765, 3.441], [6.043, 0.268, 7.918], [8.99, 6.122, 5.709], [3.587, 4.656, 6.802], [10.376, 3.451, 10.013], [8.473, 4.324, 8.17], [0.655, 0.725, 4.425]], "Sr": [[6.818, 3.028, 5.845], [7.224, 0.121, 0.398], [9.879, 5.459, 2.38], [2.333, 5.094, 10.542], [5.756, 6.144, 9.355], [1.686, 7.684, 4.973], [2.891, 3.765, 3.866], [1.082, 1.33, 1.065], [6.485, 4.138, 1.914], [3.655, 2.124, 8.821], [9.768, 7.99, 8.551], [3.092, 8.911, 8.859], [0.604, 3.801, 6.509], [3.886, 0.801, 5.062], [7.847, 9.369, 4.81]]}}, "run_times": ["a learned potential's quench at 7 K/ps in LAMMPS, 4 melts to a run, 4 runs (400 atoms): 3,123 to 3,613 s each on 4 vCPUs (AMD EPYC).", "a learned potential's quench of 6 small cells in LAMMPS (79 atoms): 204 s on 4 vCPUs (AMD EPYC).", "r²SCAN relaxation, 6 runs (79 atoms): 37 to 92 s each on 16 vCPUs (AMD EPYC, Intel Xeon).", "r²SCAN single point, 6 runs (79 atoms): 6 to 15 s each on 16 vCPUs (AMD EPYC, Intel Xeon).", "HSE06 single point, 6 runs (79 atoms): 13 to 32 s each on 16 vCPUs (AMD EPYC)."]}